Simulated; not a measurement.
{"formula": "Y2Mn12As7", "space_group": "P-6", "property": "magnetic ground state among collinear orders", "method": {"name": "r²SCAN", "program": "dft", "known_error": "On metals of V to Ni other than oxides and halides in our tests, it told rightly whether a magnet has a net moment or is an antiferromagnet in 82 of 96, made strong magnets' net moments 14% too large on average, and gave moments to 13 of 22 that have no magnetic order. Its competing phases and elements may have used any of our builds. Put on one zero, their energies agreed within 0.13 meV per atom in nine of ten, but about one magnetic run in fifty ended in another state."}, "notes": ["The moments are spins alone, and a site's is that within a sphere whose radius is about 0.4 of its atom's shortest bond.", "A label such as Mn1 counts that element's sites, in the structure's order.", "Plain r²SCAN's moments in the antiferromagnetic metals that we tested were about right where the measured ones are large, but 1 to 2 μB too high where those are about 2 μB or less. Plain r²SCAN also gives moments, small or large, to many metals that have no magnetic order.", "r²SCAN's large moments on Mn made several metals' volumes over 5% too large in our tests."], "caution": "Some of these results are doubtful; see the notes after them.", "values": {"magnetic_order": "antiferromagnetic", "kind_of_order_is_decided_in_this_method": true, "net_moment_μB_per_formula_unit": 0.0, "site_moments_μB": {"Mn1": [3.45, -3.45], "Mn2": [3.33, -3.33], "Mn3": [3.35, -3.35, 3.27, -3.27], "Mn4": [4.06, -4.06, 4.02, -4.02], "As1": [0.05, -0.05]}, "list_of_orders": [{"order": "the ground state's order (spins opposed in none of the Mn2–Mn3 pairs at 2.77 Å, 1/3 of the Mn1–Mn3 pairs at 2.78 Å and all of the Mn3–Mn4 pairs at 2.90 Å)", "energy_meV_per_magnetic_atom": -154}, {"order": "spins opposed in none of the Mn2–Mn3 pairs at 2.77 Å, all of the Mn1–Mn3 pairs at 2.78 Å and all of the Mn3–Mn4 pairs at 2.90 Å", "energy_meV_per_magnetic_atom": -119}, {"order": "spins opposed in all of the Mn2–Mn3 pairs at 2.77 Å, all of the Mn1–Mn3 pairs at 2.78 Å and none of the Mn3–Mn4 pairs at 2.90 Å", "energy_meV_per_magnetic_atom": -94}, {"order": "parallel spins", "energy_meV_per_magnetic_atom": 0}]}, "structure": {"cell": {"a": 10.106, "c": 3.849}, "sites": [["Y", "1a", 0, 0, 0], ["Y", "1d", "1/3", "2/3", 0.5], ["Mn", "3j", 0.0994, 0.3786, 0], ["Mn", "3j", 0.3895, 0.2191, 0], ["Mn", "3k", 0.0517, 0.7614, 0.5], ["Mn", "3k", 0.5342, 0.1038, 0.5], ["As", "1e", "2/3", "1/3", 0], ["As", "3j", 0.0876, 0.6182, 0], ["As", "3k", 0.2447, 0.044, 0.5]], "relaxed_in": "r²SCAN", "starting_structure": "a guess, made by putting other elements into another crystal's structure, and relaxing or resizing it with learned potentials"}, "ground_state": {"method": "r²SCAN", "program": "dft", "energy_above_hull_meV_per_atom": 40}, "notes_on_the_results": {"notes": ["By their coarse meshes of k-points, the list's energies can be several meV off.", "Spins are parallel out to 2.77 Å, and opposed in 1/3 of the Mn1–Mn3 pairs at 2.78 Å and in all of the Mn1–Mn2 pairs at 2.83 Å.", "This is the lowest state found from 96 collinear starts. The list's distances and energies, per Mn, are from rougher runs with fewer k-points, on one structure close to the final one. With the two compared states relaxed and with the full k-points, this state lies 148 meV per Mn below parallel spins. The list leaves out further states, from −89 up.", "By our own fit to the orders' energies, the couplings compete. So a non-collinear order, which this search leaves out, is likely to be lower.", "In its magnetic order, a distortion shifts atoms by up to 0.04 Å, which is averaged out in the structure that is given."]}}